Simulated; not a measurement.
{"reaction": "Ir(CH2CHCH2)(CO)3 + SiH4 → Ir(SiH3)(CO)3 + CH3CHCH2", "what": "Silylation in the gas: the SiH3 of SiH4 takes the place of CH2CHCH2 on Ir, and that leaves with its H.", "abbreviations": {"CH2CHCH2": "allyl"}, "about": "One reaction of two uncharged molecules in the gas. The first is a precursor for atomic layer or chemical vapour deposition, a fragment of one or the product of its earlier exchanges, and the other a co-reactant, etchant, by-product or radical that it may meet. Such reactions run where doses overlap, and are only analogues of those on a surface. The reaction was listed by rule, so the same pair may react faster in another way, and its molecules may never have been made. Each is taken as a monomer, though some, such as BH3 and many of Al's, dimerise. Formulas show which atoms are joined, and no multiple bonds.", "method": {"program": "PySCF 2.15.1, in Gaussian basis sets with density fitting. Elements beyond Kr have scalar-relativistic core potentials, and lighter ones no relativity.", "search": "The learned potential OrbMol-v2 searched each molecule's shapes, conformers and spins. It sought the path from random guesses with the bonds half made, and by drawing the free molecules together, and followed each saddle down on both sides. Isomers of one complex are taken to interconvert freely.", "structures": "The lowest few forms of each molecule and the lowest path's saddles were relaxed in ωB97X-D3(BJ), in def2-TZVP with def2-SVP on C and H. So were that path's intermediates, and the reactants' complex and the deepest one where the potential binds them by over 34 kJ/mol, in one whole spin. That functional also gave the harmonic vibrations (by finite differences), the dipoles, the Mayer bond orders and the Hirshfeld charges, whose free atoms are spherical, spin-restricted Hartree–Fock ones.", "energies": "Single points on those structures in def2-TZVPD, with no counterpoise correction. ωB97M-V is the main method, and each molecule has the spin that is lowest in it. Open shells are unrestricted, and so is a singlet saddle, pair's complex or molecule with a partly filled d shell, where ωB97X-D3(BJ) finds that lower. Those states were tested for stability only in that functional, from which the others start. The d⁰ molecules of Cr, Ru and Os were tested too, unless a doubt says otherwise, but are taken as open shells only where all four functionals prefer that by 8 kJ/mol or more, since exact exchange favours it. Other singlet molecules are restricted and untested. r²SCAN has no exact exchange, and usually puts barriers too low. Spin–orbit coupling is left out, but for the levels of free O, OH and halogen atoms, which are from separate first-order PBE0 runs in our DFT code.", "CCSD(T)": "On restricted Hartree–Fock orbitals with a frozen core, in def2-TZVPP, plus MP2's change on going to def2-QZVPP. It isn't extrapolated to a complete basis. Transition metals' outer s and p shells, and the d shells of Ga to Br and In to I, are correlated in these valence bases with no counterpoise correction, which overbinds their saddles and complexes (by up to 26 kJ/mol, or 39%, in a few tests in MP2).", "thermal_terms": "Ideal gases at 1 bar, of rigid rotors with unscaled harmonic vibrations, each in one conformer. The entropy of modes under about 100 cm⁻¹ is damped by Grimme's formula. All the methods share these terms.", "rates": "Transition-state theory from the free reactants over each saddle, with Eckart's tunnelling. That is in series with their meeting, as hard spheres 5 Å across, and with the products' parting, by detailed balance with such a meeting (or for a single product, with its falling apart at kT/h). They're forward rates, in the limit of high pressure, with any complex in a steady state. An error of 10 kJ/mol changes one eightfold at 300 °C. The shared entropies' error can be tenfold too, and isn't in the spread."}, "known_errors": ["Against measurements on small molecules, ωB97M-V missed three of our five marks. Its reaction enthalpies are off by 7 kJ/mol on average (8%) in 27 cases with no transition metal, which passed, and by 20 (24%) in 14 with one, which missed. Its 16 rates of abstraction are off threefold on average, which passed. Its 12 other rates are off twentyfold, and their changes between like cases by 106%, which missed. The worst are its only two of transition metals: Ti(NMe2)4 with NH3 is ten million times too slow, for no known reason, and Fe(CO)4 with H2, which changes spin, 20,000 times too fast. Its 20 activation energies are off by 7 kJ/mol (42%), which missed. In that order CCSD(T), which lacks that Ti case, is off by 6%, 16%, elevenfold, eightfold and 21%. Four more cases have no calculated rate. Nearly all the rates are of silanes and germanes, and none is of Mo, W, Ru, Rh or Ir, nor of an exchange between centres, a silylation, an addition to an oxo or a transfer of O.", "In 47 random cases with a rate, most of them small, a separate search from other random starts gave one over ten times higher in 1 (2%), by 300,000 times, and over ten times lower in 2.", "DFT refines only the potential's lowest saddle for a stage, unless that fails. "], "molecules": {"Ir(CH2CHCH2)(CO)3": {"spin": "singlet", "reacting_bonds": ["Ir–C 2.13 Å, order 0.48; summed over that group's 3 donor atoms, 1.79"], "charges_e": ["Ir +0.07"], "dipole_D": 1.85, "symmetry_number": 1}, "SiH4": {"spin": "singlet", "reacting_bonds": ["H–Si 1.48 Å, order 0.96"], "dipole_D": 0.0, "symmetry_number": 12}, "Ir(SiH3)(CO)3": {"spin": "singlet", "reacting_bonds": ["Ir–Si 2.44 Å, order 0.73"], "charges_e": ["Ir -0.10"], "dipole_D": 1.49, "symmetry_number": 2}, "CH3CHCH2": {"spin": "singlet", "reacting_bonds": ["H–C 1.10 Å, order 0.96"], "dipole_D": 0.39, "symmetry_number": 1}}, "reaction_enthalpy_at_298_K_kJ_mol": {"ωB97M-V": -23.8, "PW6B95-D3(BJ)": -33.0, "PBE0-D3(BJ)": -26.3, "r²SCAN-D4": -20.4, "CCSD(T)": -14.1, "range": "18.9 kJ/mol, 80% of their mean size", "signs": "agree"}, "of_which_zero_point_kJ_mol": 5.1, "reaction_entropy_at_298_K_J_mol_K": 57.4, "ωB97M-V_reaction_free_energy_at_1_bar_kJ_mol": {"100 °C": -45.0, "200 °C": -50.4, "300 °C": -55.7, "400 °C": -60.9}, "paths": [{"whole_spin": "singlet", "tries": 128, "path": "The lowest found. A lower one may exist.", "stages": [{"no_saddle_in_DFT": "The potential has one between the reactants' complex and an intermediate that of the reacting bonds has only the old Ir–C and the new Ir–Si. DFT converged one from it, but its descents didn't reach those minima.", "electronic_energy_of_the_potentials_saddle_over_the_free_reactants_kJ_mol": {"ωB97M-V": 39.8, "PW6B95-D3(BJ)": 40.4, "PBE0-D3(BJ)": 38.7, "r²SCAN-D4": 41.4, "range": "2.7 kJ/mol, 7% of their mean size", "signs": "agree"}}, {"saddle_between": "an intermediate that of the reacting bonds has only the old Ir–C and the new Ir–Si and the products' complex, by descents on the potential, whose saddle is like this one", "imaginary_mode_cm-1": "896i", "enthalpy_over_the_free_reactants_at_298_K_kJ_mol": {"ωB97M-V": 55.1, "PW6B95-D3(BJ)": 63.0, "PBE0-D3(BJ)": 51.5, "r²SCAN-D4": 55.9, "range": "11.5 kJ/mol, 20% of their mean size", "signs": "agree"}, "of_which_zero_point_kJ_mol": 3.2, "entropy_at_298_K_J_mol_K": -135.4, "parting": ["Ir–C 2.34 Å, order 0.42; summed over that group's 3 donor atoms, 0.46", "H–Si 2.71 Å, order 0.03"], "forming": ["Ir–Si 2.43 Å, order 0.78", "H–C 1.47 Å, order 0.45"], "other_bonds_between_the_two": ["Ir–H 1.65 Å, order 0.48"], "charge_on_the_first_reactants_atoms_e": 0.08, "structure_Å": "Ir 0.00 0.00 0.00; C 2.83 1.25 2.62; H 3.45 0.35 2.72; H 2.76 1.90 3.50; C 2.18 1.55 1.49; H 1.57 2.45 1.45; C 2.21 0.72 0.25; H 2.36 1.33 -0.65; H 3.06 0.02 0.31; C -1.03 -1.57 -0.38; O -1.66 -2.50 -0.59; C -0.01 0.71 -1.84; O 0.01 1.11 -2.91; C -1.00 1.41 0.91; O -1.59 2.19 1.49; Si 0.24 -1.01 2.19; H -0.01 -0.06 3.31; H -0.68 -2.16 2.40; H 1.56 -0.54 -0.13; H 1.62 -1.54 2.36"}], "lowest_complexes_found": [{"what": "the products' complex", "enthalpy_over_the_free_reactants_at_298_K_kJ_mol": {"ωB97M-V": -107.1, "PW6B95-D3(BJ)": -98.4, "PBE0-D3(BJ)": -111.3, "r²SCAN-D4": -101.7, "range": "12.9 kJ/mol, 12% of their mean size", "signs": "agree"}, "entropy_at_298_K_J_mol_K": -138.9, "parting": ["Ir–C 2.17 Å, order 0.62; summed over that group's 3 donor atoms, 1.21", "H–Si 4.68 Å, order 0.00"], "forming": ["Ir–Si 2.42 Å, order 0.77", "H–C 1.10 Å, order 0.97"], "charge_on_the_first_reactants_atoms_e": 0.06}, {"what": "an intermediate that of the reacting bonds has only the old Ir–C and the new Ir–Si", "enthalpy_over_the_free_reactants_at_298_K_kJ_mol": {"ωB97M-V": -46.3, "PW6B95-D3(BJ)": -29.9, "PBE0-D3(BJ)": -38.5, "r²SCAN-D4": -32.1, "range": "16.4 kJ/mol, 45% of their mean size", "signs": "agree"}, "entropy_at_298_K_J_mol_K": -132.9, "parting": ["Ir–C 2.17 Å, order 0.72; summed over that group's 3 donor atoms, 0.78", "H–Si 2.59 Å, order 0.11"], "forming": ["Ir–Si 2.40 Å, order 0.75", "H–C 2.61 Å, order 0.03"], "other_bonds_between_the_two": ["Ir–H 1.62 Å, order 0.75"], "charge_on_the_first_reactants_atoms_e": 0.14}]}], "rates": {"°C": [100, 200, 300, 400], "log10_rate_constant_cm3_per_molecule_and_s": {"ωB97M-V": [-21.0, -19.3, -18.1, -17.3], "PW6B95-D3(BJ)": [-22.1, -20.2, -18.9, -17.9], "PBE0-D3(BJ)": [-20.5, -18.9, -17.8, -17.0], "r²SCAN-D4": [-21.1, -19.4, -18.2, -17.4], "range": [1.6, 1.3, 1.1, 0.9]}, "ωB97M-V_log10_chance_per_collision": [-11.6, -10.0, -8.9, -8.0], "ωB97M-V_limited_at_300_°C_by": "a saddle", "ωB97M-V_tunnelling_factor_at_the_highest_saddle": [1.7, 1.4, 1.3, 1.2]}, "doubts": ["Some of these results are doubtful; see the notes after them."], "notes_on_the_results": {"doubts": ["On the potential the singlet saddle's descent towards the reactants stops in a strained form, about 48 kJ/mol over them. The way between the two wasn't sought, so the barrier may be higher.", "A stage of the singlet path has no saddle in DFT, and its rate takes that stage to be no bottleneck."]}, "run_times": ["search over shapes, conformers and spins, with the learned potential OrbMol-v2, 4 runs (5 to 15 atoms): 13 to 67 s each on 4 vCPUs (AMD EPYC, Intel Xeon).", "ωB97X-D3(BJ) relaxations and vibrations, and single points in four functionals, in PySCF, 2 runs (11 to 15 atoms): 433 to 1,408 s each on 8 vCPUs (AMD EPYC).", "ωB97X-D3(BJ) relaxations and vibrations, and single points in four functionals, in PySCF, 2 runs (5 to 9 atoms): 24 to 117 s each on 4 vCPUs (AMD EPYC).", "search for a reaction's path, with the learned potential OrbMol-v2, 2 runs (20 atoms): 463 to 818 s each on 16 vCPUs (AMD EPYC, Intel Xeon).", "ωB97X-D3(BJ) saddle search and vibrations, and single points in four functionals, in PySCF, 2 runs (20 atoms): 2,114 to 11,829 s each on 16 vCPUs (AMD EPYC).", "ωB97X-D3(BJ) relaxation of a complex, its vibrations, and single points in four functionals, in PySCF, 2 runs (20 atoms): 1,855 to 2,826 s each on 16 vCPUs (AMD EPYC).", "CCSD(T) in a triple-zeta basis, and MP2 in that and a quadruple-zeta one, in PySCF (15 atoms): 4,898 s on 32 vCPUs (AMD EPYC).", "CCSD(T) in a triple-zeta basis, and MP2 in that and a quadruple-zeta one, in PySCF, 2 runs (5 to 9 atoms): 38 to 78 s each on 4 vCPUs (AMD EPYC, Intel Xeon).", "CCSD(T) in a triple-zeta basis, and MP2 in that and a quadruple-zeta one, in PySCF (11 atoms): 1,909 s on 16 vCPUs (AMD EPYC)."]}